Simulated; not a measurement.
{"film": "MoSi2", "space_group": "I4/mmm (139)", "method": "Exact exchange with the random phase approximation (RPA) on PBEsol's orbitals, in our DFT code, on rev-vdW-DF2's structures, with a screening cutoff of 400 eV whose convergence wasn't tested. Fermi–Dirac smearing of 0.1 eV is roughly taken out by the mean of the energy and the free energy, which wasn't tested against narrower widths. The RPA's values haven't been checked against measurements. The functionals beside it: Plane-wave PAW DFT in our DFT code, with no Hubbard U or spin–orbit coupling. rev-vdW-DF2 made the structures, and the other functionals are single points on those. Each energy had a search for lower electronic states, and is extrapolated to no smearing. optB88-vdW is close kin to rev-vdW-DF2, so their agreement shows little, and RPBE has no dispersion, which leaves layered and molecular crystals strained or unbound. VASP repeats three of the functionals on the same structures and meshes, at 600 eV, with its GW datasets for the transition metals, as the lower of runs with and without spin.", "static_energy_of_formation_from_the_solid_elements_in_eV_an_atom": {"by_mesh": [{"k_meshes": {"MoSi2": "7×7×7", "Mo": "9×9×9", "Si": "7×7×7"}, "RPA": -0.463}, {"k_meshes": {"MoSi2": "9×9×9", "Mo": "12×12×12", "Si": "9×9×9"}, "RPA": -0.462}, {"k_meshes": {"MoSi2": "11×11×11", "Mo": "15×15×15", "Si": "11×11×11"}, "RPA": -0.462}], "functionals": {"rev-vdW-DF2": -0.447, "r²SCAN+rVV10": -0.494, "optB88-vdW": -0.328, "RPBE": -0.465}, "functionals_in_VASP": {"rev-vdW-DF2": -0.469, "r²SCAN+rVV10": -0.489, "optB88-vdW": -0.336}}, "VASP's_as_a_percentage_of_dft's": {"rev-vdW-DF2": 104.9, "r²SCAN+rVV10": 99.0, "optB88-vdW": 102.4}, "functionals_as_percentages_of_the_RPA_on_its_finest_mesh": {"rev-vdW-DF2": 97, "r²SCAN+rVV10": 107, "optB88-vdW": 71, "RPBE": 101}, "structure_in_rev-vdW-DF2": {"cell": {"a_Å": 3.215, "b_Å": 3.215, "c_Å": 4.543, "alpha": 110.723, "beta": 110.723, "gamma": 90.0}, "fractional_positions": "Si 0.3354 0.3354 0.6708; Si 0.6646 0.6646 0.3292; Mo 0.0000 0.0000 0.0000"}, "run_times": ["the RPA on PBEsol's orbitals, in our DFT code, 3 runs (3 atoms): 12 to 14 s each on one H200.", "the RPA on PBEsol's orbitals, in our DFT code, 6 runs (1 to 2 atoms): 8 to 10 s each on one H100."]}